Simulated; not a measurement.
{"series": "Paramagnetic pairs with an interstitial O in Hf₀.₅Zr₀.₅O₂ in hafnia's polar orthorhombic form, with Hf and Zr in alternate (001) planes, at the charge -2", "what_changes": "its partner (a small v is a vacancy)", "about": "These values are gathered from the members' own records, and the series may have further members that aren't given here. A pair of members is compared in the methods that have both. The methods disagree on it if two put it in opposite orders, each by more than any stated margin, and it's otherwise too close to tell if one is within that margin. Signs are counted likewise. A percentage is null where the mean size is within the margin. Agreement between methods doesn't show that they're right.", "quantities": [{"quantity": "the principal hyperfine coupling of ¹⁷⁷Hf, for the shell and along the axis where it's largest in HSE06, in MHz", "methods_and_checks": ["These are calculated by DFT in VASP, in HSE06, a dielectric-dependent PBE0, r²SCAN and PBEsol, all at HSE06's static structure, with no spin–orbit coupling. Even in the hybrids, a small isotropic part can be off by tens of per cent or more for that reason, as each record's tests on radicals show. Each cell has one k-point. For the same spin density a coupling goes as 1/S. Against measured couplings, HSE06's median error in size was 7% for nuclei other than transition-metal guests' own, which passed our check, and 39% for those, which missed it: d³ and d⁵ ions were too small, and the d⁷ and d⁸ ions of Co, Ni and Cu too large."], "members": [{"member": "Ta_Hf, S = 1/2", "note": "a small coupling of Zr is rough; the PAW file's error in its metal's a is large", "HSE06": -7.95, "DD-PBE0": -8.09, "r²SCAN": -11.1, "PBEsol": -7.76}, {"member": "W_Hf, S = 1", "note": "a small coupling of Zr is rough; the PAW file's error in its metal's a is large", "HSE06": 11.4, "DD-PBE0": 11.8, "r²SCAN": 11.8, "PBEsol": 14.5}], "agreement": {"margin": 1.0, "all methods": {"on_each_member's_sign": {"agree": 2, "disagree": 0}, "on_each_pair's_order": {"agree": 1, "disagree": 0}}, "DD-PBE0 against HSE06": {"on_each_member's_sign": {"agree": 2, "disagree": 0}, "on_each_pair's_order": {"agree": 1, "disagree": 0}, "mean_difference": 0.13, "mean_absolute_difference_as_percent_of_the_mean_size": 2.8, "mean_absolute_difference_in_changes_between_members_as_percent_of_their_mean_size": 2.8}, "r²SCAN against HSE06": {"on_each_member's_sign": {"agree": 2, "disagree": 0}, "on_each_pair's_order": {"agree": 1, "disagree": 0}, "mean_difference": -1.37, "mean_absolute_difference_as_percent_of_the_mean_size": 18.3, "mean_absolute_difference_in_changes_between_members_as_percent_of_their_mean_size": 18.3}, "PBEsol against HSE06": {"on_each_member's_sign": {"agree": 2, "disagree": 0}, "on_each_pair's_order": {"agree": 1, "disagree": 0}, "mean_difference": 1.65, "mean_absolute_difference_as_percent_of_the_mean_size": 17.0, "mean_absolute_difference_in_changes_between_members_as_percent_of_their_mean_size": 15.0}}}, {"quantity": "the principal hyperfine coupling of ¹⁷O, for the shell and along the axis where it's largest in HSE06, in MHz", "methods_and_checks": ["These are calculated by DFT in VASP, in HSE06, a dielectric-dependent PBE0, r²SCAN and PBEsol, all at HSE06's static structure, with no spin–orbit coupling. Even in the hybrids, a small isotropic part can be off by tens of per cent or more for that reason, as each record's tests on radicals show. Each cell has one k-point. For the same spin density a coupling goes as 1/S. Against measured couplings, HSE06's median error in size was 7% for nuclei other than transition-metal guests' own, which passed our check, and 39% for those, which missed it: d³ and d⁵ ions were too small, and the d⁷ and d⁸ ions of Co, Ni and Cu too large."], "members": [{"member": "Ta_Hf, S = 1/2", "note": "a small coupling of Zr is rough; the PAW file's error in its metal's a is large", "HSE06": -9.38, "DD-PBE0": -9.34, "r²SCAN": -12.8, "PBEsol": -7.75}, {"member": "W_Hf, S = 1", "note": "a small coupling of Zr is rough; the PAW file's error in its metal's a is large", "HSE06": 6.23, "DD-PBE0": 6.06, "r²SCAN": 1.83, "PBEsol": 6.22}], "agreement": {"margin": 1.0, "all methods": {"on_each_member's_sign": {"agree": 2, "disagree": 0}, "on_each_pair's_order": {"agree": 1, "disagree": 0}}, "DD-PBE0 against HSE06": {"on_each_member's_sign": {"agree": 2, "disagree": 0}, "on_each_pair's_order": {"agree": 1, "disagree": 0}, "mean_difference": -0.065, "mean_absolute_difference_as_percent_of_the_mean_size": 1.3, "mean_absolute_difference_in_changes_between_members_as_percent_of_their_mean_size": 1.3}, "r²SCAN against HSE06": {"on_each_member's_sign": {"agree": 2, "disagree": 0}, "on_each_pair's_order": {"agree": 1, "disagree": 0}, "mean_difference": -3.91, "mean_absolute_difference_as_percent_of_the_mean_size": 50.1, "mean_absolute_difference_in_changes_between_members_as_percent_of_their_mean_size": 6.3}, "PBEsol against HSE06": {"on_each_member's_sign": {"agree": 2, "disagree": 0}, "on_each_pair's_order": {"agree": 1, "disagree": 0}, "mean_difference": 0.81, "mean_absolute_difference_as_percent_of_the_mean_size": 10.5, "mean_absolute_difference_in_changes_between_members_as_percent_of_their_mean_size": 10.5}}}, {"quantity": "the principal hyperfine coupling of ⁹¹Zr, for the shell and along the axis where it's largest in HSE06, in MHz", "methods_and_checks": ["These are calculated by DFT in VASP, in HSE06, a dielectric-dependent PBE0, r²SCAN and PBEsol, all at HSE06's static structure, with no spin–orbit coupling. Even in the hybrids, a small isotropic part can be off by tens of per cent or more for that reason, as each record's tests on radicals show. Each cell has one k-point. For the same spin density a coupling goes as 1/S. Against measured couplings, HSE06's median error in size was 7% for nuclei other than transition-metal guests' own, which passed our check, and 39% for those, which missed it: d³ and d⁵ ions were too small, and the d⁷ and d⁸ ions of Co, Ni and Cu too large."], "members": [{"member": "Ta_Hf, S = 1/2", "note": "a small coupling of Zr is rough; the PAW file's error in its metal's a is large", "HSE06": -4.05, "DD-PBE0": -4.39, "r²SCAN": -2.47, "PBEsol": -1.68}, {"member": "W_Hf, S = 1", "note": "a small coupling of Zr is rough; the PAW file's error in its metal's a is large", "HSE06": -5.98, "DD-PBE0": -6.06, "r²SCAN": -5.11, "PBEsol": -6.22}], "agreement": {"margin": 1.0, "all methods": {"on_each_member's_sign": {"agree": 2, "disagree": 0}, "on_each_pair's_order": {"agree": 1, "disagree": 0}}, "DD-PBE0 against HSE06": {"on_each_member's_sign": {"agree": 2, "disagree": 0}, "on_each_pair's_order": {"agree": 1, "disagree": 0}, "mean_difference": -0.21, "mean_absolute_difference_as_percent_of_the_mean_size": 4.2, "mean_absolute_difference_in_changes_between_members_as_percent_of_their_mean_size": 13.5}, "r²SCAN against HSE06": {"on_each_member's_sign": {"agree": 2, "disagree": 0}, "on_each_pair's_order": {"agree": 1, "disagree": 0}, "mean_difference": 1.22, "mean_absolute_difference_as_percent_of_the_mean_size": 24.4, "mean_absolute_difference_in_changes_between_members_as_percent_of_their_mean_size": 36.8}, "PBEsol against HSE06": {"on_each_member's_sign": {"agree": 2, "disagree": 0}, "on_each_pair's_order": {"agree": 1, "disagree": 0}, "mean_difference": 1.07, "mean_absolute_difference_as_percent_of_the_mean_size": 26.0, "mean_absolute_difference_in_changes_between_members_as_percent_of_their_mean_size": 135.2}}}]}